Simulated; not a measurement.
{"material": "Pmmn Cu₃Al(001) on P-4m2 Ga₂AsP(100) [zincblende (110)]", "family": "metals on semiconductors and insulators", "design": {"substrate": "Ga2AsP", "film": "Cu3Al", "fit": 1}, "method": "One abrupt interface between two stoichiometric slabs in vacuum, at 0 K, with the film strained to the substrate. Indices are on the axes of each space group's standard setting. Each crystal was relaxed beforehand in r²SCAN+rVV10 in VASP. The learned potential PET-MAD ranked its faces and endings, and with D3 chose the arrangement, and but for magnetic metals and some other magnets set the film's thinning and inner displacements and each slab's far face, which DFT holds as they are. r²SCAN+rVV10 in our DFT code (PAW, 480 eV, dipole correction) relaxed up to 6 Å on each side of the interface, and the same atoms of each slab alone, for up to three pairs of endings. The values are those of the pair with the highest work of separation less the cost of its two cuts, which is the potential's less what the bare slabs gain in DFT. Band edges are those of the unstrained bulk crystals in HSE06, plus any spin–orbit shift from r²SCAN in VASP, lined up by the atoms' potentials in each slab's middle, and followed to the interface along any field there.", "check_against_measurements": {"summary": "The barriers were compared with published measurements on 249 pairs, whatever face was measured and with a pair's two barriers related by its measured gap, and were 0.45 eV off for electrons and 0.53 for holes (root mean square), with the largest misses on wide gaps. Their differences between two substrates under one metal beat predicting none, though for electrons only narrowly without the gaps of over 5 eV, but those between two metals on one substrate didn't: they were 0.44 eV off against 0.38, though 70% of those measured at 0.2 eV or more had the right sign. The works were compared with those of 62 pairs, mostly from liquid drops on ceramics or glass and then raised by 28% (the median by which the solid metals' calculated surface energies exceed their liquids' measured surface tensions), and were 0.76 J/m² too high on average, most of all on nitrides, SiC and diamond, and their differences were worse than predicting none (1.04 against 0.54 J/m²). The dipole is unchecked. Where two metals' barriers were calculated to differ by 0.65 eV or more, the measured difference was typically a third of that, so a ranking of metals is the calculation's, and may not hold in real contacts. The 25 electron barriers that were calculated at 0.6 eV or less, with 1.5 eV or more for holes, were 0.5 eV too low on average. About a fifth of the library was added after this comparison: most of its magnets, ordered alloys and semimetals, every crystal of over 24 atoms, and those with Pr, Nd or a noble gas. Eleven electron barriers with those metals, seven of them Cr's, were then 0.77 eV off, or 0.43 without Cr on BN, which was 2.2 eV too low. Three more were stopped unfinished.", "properties": {"electron barrier": {"bar": "missed, with an error in a change of substrate of 0.63 eV, against a bar of 0.40 and 1.31 for predicting no change", "least_change_taken_as_resolved": "0.65 eV"}, "hole barrier": {"bar": "missed, with an error in a change of substrate of 0.80 eV, against a bar of 0.40 and 1.71 for predicting no change", "least_change_taken_as_resolved": "0.8 eV"}}, "failed": {"a barrier's change between two metals on one substrate": "an error of 0.44 eV, against a bar of 0.40 and 0.38 for predicting no change", "work of separation": "an error in a change of 1.04 J/m², against a bar of 0.45 and 0.54 for predicting no change"}}, "known_limit": "Against measurements of liquid metals on crystals with a gap, this method's works of separation did worse than predicting no change. They are those of ideal, clean faces, and can be many times the measured ones, above all on diamond, SiC and nitrides.", "warnings": ["Under this face, Ga₂AsP's ordered cell has planes with unlike shares of As and P, where a random alloy's are alike. So its bare levels and the values belong to this ordering and ending, and needn't be the alloy's.", "Ga₂AsP is a small ordered cell, which stands for a crystal whose mixed atoms are usually disordered. Its gap and band edges may differ from a random one's by a few tenths of an eV.", "Nothing tests how far the two crystals would react in time, or whether this interface could be grown. Other faces, endings or oxygen contents can give very different values."], "substrate": {"formula": "Ga2AsP", "space_group": "P-4m2", "lattice_lengths_A": [3.912, 3.912, 5.561], "face": "(100)", "cells_in_the_ending": 1, "outer_planes_before_relaxing": "GaP, GaAs at 2.0 Å", "on_the_relaxed_bare_face": "each element's outermost atom lies at a depth of 0.0 Å for P, 0.5 Å for Ga and 2.1 Å for As", "hse06_gap_eV": 1.76, "r2scan_rvv10_gap_without_spin_orbit_coupling_eV": 1.45, "spin_orbit_coupling_included": true, "bare_ionisation_energy_eV": 5.4, "bare_electron_affinity_eV": 3.64}, "film": {"formula": "Cu3Al", "space_group": "Pmmn", "lattice_lengths_A": [4.175, 5.096, 4.498], "face": "(001)", "cells_in_the_ending": 1, "outer_planes_before_relaxing": "Cu₂, CuAl at 0.8 Å, CuAl at 2.3 Å", "on_the_relaxed_bare_face": "each element's outermost atom lies at a depth of 0.0 Å for Cu and 0.5 Å for Al", "note": "The lattice lengths are the unstrained crystal's, and the bare levels the strained film's.", "bare_work_function_eV": 4.84}, "fit": "4 cells of Cu₃Al(001) on 4 of Ga₂AsP(100), with [110] along [011], in 87.0 Å² and 192 atoms; the film is strained by +3.9% and −1.6% in the plane and −0.3% along its normal", "values": {"electron_barrier_eV": 1.01, "hole_barrier_eV": 0.75, "work_of_separation_J_per_m2": 1.47, "shortest_distance_across_A": 2.23, "interface_dipole_eV": 0.2}, "standard_errors": {}, "definitions": {"electron_barrier_eV": "The substrate's conduction edge less the Fermi level.", "hole_barrier_eV": "The Fermi level less the substrate's valence edge.", "work_of_separation_J_per_m2": "The energy to part the interface into two relaxed slabs, with the film still strained.", "shortest_distance_across_A": "The shortest distance between an atom of the substrate and one of the film.", "interface_dipole_eV": "How far joining raises the film's levels against the substrate's, from where a common vacuum level puts them."}, "search": ["the learned potential PET-MAD, with D3's dispersion, relaxed 32 placings of 4 pairs of endings, and has a work of separation of 1.75 J/m² for this one", "Ga₂AsP ends, before relaxing and in one cell of its face, in GaP, GaAs at 2.0 Å", "Cu₃Al ends, before relaxing and in one cell of its face, in Cu₂, CuAl at 0.8 Å, CuAl at 2.3 Å", "Ga₂AsP's indices are on its ordered cell's axes, and its (100) is the (110) face of its parent zincblende"], "other_endings": ["in the same DFT with Cu₃Al ending in CuAl, Cu₂ at 0.8 Å, Cu₂ at 2.2 Å, which ranks 0.11 J/m² behind: electron barrier 0.98 eV, hole barrier 0.78 eV, dipole −0.06 eV and work of separation 1.39 J/m², with a bare work function of 4.55 eV for Cu₃Al and Cu–P nearest across (its joined cell's furthest atom, of Ga, moved 1.25 Å; less sure, for a rearranged joined cell)", "in the same DFT with Ga₂AsP ending in GaAs, GaP at 2.0 Å, which ranks 0.14 J/m² behind: electron barrier 0.98 eV, hole barrier 0.78 eV, dipole +0.23 eV and work of separation 1.33 J/m², with a bare ionisation energy of 5.38 eV for Ga₂AsP and Cu–As nearest across (its joined cell's furthest atom, of Ga, moved 0.40 Å)"], "bonding": "shortest distance across 2.23 Å (Cu–P, the film's atom first); contacts within 1.17 times their covalent radii and 0.7 Å of both atoms' shortest: Cu–P 10.3 per nm² at 2.23–2.67 Å, Cu–Ga 10.3 per nm² at 2.35–2.85 Å, Al–Ga 1.1 per nm² at 2.84 Å", "structure": {"cell_A": [[3.912, 5.561, 0.0], [-11.737, 5.561, 0.0], [0.0, 0.0, 50.4]], "symbols": "Ga As Ga P Ga As Ga P Ga As Ga P Ga As Ga P Ga As Ga P Ga As Ga P Ga As Ga P Ga As Ga P Ga As Ga P Ga As Ga P Ga As Ga P Ga As Ga P Ga As Ga P Ga As Ga P Ga As Ga P Ga As Ga P Ga As Ga P Ga As Ga P Ga As Ga P Ga As Ga P Ga As Ga P Ga As Ga P Ga As Ga P Ga As Ga P Cu Cu Cu Al Al Cu Cu Cu Cu Cu Cu Al Al Cu Cu Cu Cu Cu Cu Al Al Cu Cu Cu Cu Cu Cu Al Al Cu Cu Cu Cu Cu Cu Al Al Cu Cu Cu Cu Cu Cu Al Al Cu Cu Cu Cu Cu Cu Al Al Cu Cu Cu Cu Cu Cu Al Al Cu Cu Cu Cu Cu Cu Al Al Cu Cu Cu Cu Cu Cu Al Al Cu Cu Cu Cu Cu Cu Al Al Cu Cu Cu Cu Cu Cu Al Al Cu Cu Cu", "substrate_atoms": 96, "positions_from_the_learned_potential_A": [[-5.87, 10.11, 8.36], [-7.82, 5.73, 7.62], [-7.82, 7.0, 9.75], [-5.86, 8.34, 9.89], [-5.86, 9.71, 11.84], [-7.82, 5.6, 11.79], [-7.82, 7.0, 13.77], [-5.87, 8.34, 13.77], [-5.87, 9.68, 15.73], [-7.82, 5.56, 15.73], [-7.82, 7.0, 17.68], [-5.87, 8.34, 17.68], [-5.87, 9.68, 19.64], [-7.82, 5.56, 19.64], [-7.82, 7.0, 21.6], [-5.87, 8.34, 21.6], [-5.87, 9.68, 23.55], [-7.82, 5.56, 23.55], [-7.83, 7.02, 25.49], [-5.88, 8.37, 25.55], [-5.85, 9.72, 27.53], [-7.81, 5.58, 27.45], [-7.76, 7.15, 29.26], [-5.71, 8.41, 29.53], [-5.87, 4.55, 8.36], [-3.91, 5.73, 7.62], [-3.91, 7.0, 9.75], [-5.86, 2.78, 9.89], [-5.86, 4.15, 11.84], [-3.91, 5.6, 11.79], [-3.91, 7.0, 13.77], [-1.96, 8.34, 13.77], [-5.87, 4.12, 15.73], [-3.91, 5.56, 15.73], [-3.91, 7.0, 17.68], [-1.96, 8.34, 17.68], [-5.87, 4.12, 19.64], [-3.91, 5.56, 19.64], [-3.91, 7.0, 21.6], [-1.96, 8.34, 21.6], [-5.87, 4.12, 23.55], [-3.91, 5.56, 23.55], [-3.98, 6.98, 25.5], [-2.01, 8.27, 25.45], [-5.98, 3.96, 27.42], [-4.02, 5.36, 27.34], [-4.0, 6.41, 29.43], [-2.16, 8.03, 29.21], [1.96, 4.55, 8.36], [0.0, 0.17, 7.62], [0.01, 1.43, 9.75], [-9.78, 8.34, 9.89], [1.96, 4.15, 11.84], [0.0, 0.04, 11.79], [0.0, 1.44, 13.77], [1.96, 2.78, 13.77], [1.96, 4.12, 15.73], [0.0, 0.0, 15.73], [0.0, 1.44, 17.68], [1.96, 2.78, 17.68], [1.96, 4.12, 19.64], [0.0, 0.0, 19.64], [0.0, 1.44, 21.6], [1.96, 2.78, 21.6], [1.96, 4.12, 23.55], [0.0, 0.0, 23.55], [0.04, 1.43, 25.52], [1.98, 2.81, 25.54], [1.98, 4.23, 27.47], [-11.69, 5.63, 27.55], [0.04, 1.59, 29.47], [2.02, 3.0, 29.53], [-1.96, 4.55, 8.36], [0.0, 5.73, 7.62], [0.01, 7.0, 9.75], [-1.95, 2.78, 9.89], [-1.95, 4.15, 11.84], [0.0, 5.6, 11.79], [-0.0, 7.0, 13.77], [-1.96, 2.78, 13.77], [-1.96, 4.12, 15.73], [0.0, 5.56, 15.73], [-0.0, 7.0, 17.68], [-1.96, 2.78, 17.68], [-1.96, 4.12, 19.64], [0.0, 5.56, 19.64], [-0.0, 7.0, 21.6], [-1.96, 2.78, 21.6], [-1.96, 4.12, 23.55], [0.0, 5.56, 23.55], [0.01, 7.0, 25.51], [-1.93, 2.75, 25.46], [-1.92, 4.15, 27.34], [0.01, 5.61, 27.5], [0.0, 6.95, 29.55], [-1.92, 2.92, 29.3], [-6.92, 9.09, 42.77], [-8.37, 4.21, 42.78], [-7.65, 6.65, 42.19], [-5.2, 7.35, 42.28], [-8.14, 8.74, 40.65], [-5.7, 9.43, 40.63], [-6.42, 7.0, 39.95], [-3.99, 7.69, 39.95], [-6.92, 9.09, 38.47], [-8.39, 4.22, 38.47], [-7.66, 6.65, 37.74], [-5.21, 7.35, 37.73], [-8.14, 8.74, 36.29], [-5.7, 9.44, 36.28], [-6.43, 7.01, 35.56], [-3.97, 7.71, 35.55], [-6.91, 9.09, 34.07], [-8.38, 4.23, 34.04], [-7.65, 6.69, 33.42], [-5.18, 7.36, 33.4], [-8.2, 8.76, 31.89], [-5.74, 9.45, 31.72], [-6.46, 6.99, 31.29], [-3.93, 7.9, 31.24], [-1.05, 6.3, 42.77], [-2.51, 1.43, 42.78], [-1.78, 3.87, 42.19], [0.67, 4.56, 42.28], [-2.27, 5.96, 40.65], [0.17, 6.65, 40.63], [-0.55, 4.22, 39.95], [1.87, 4.91, 39.95], [-1.05, 6.3, 38.47], [-2.52, 1.44, 38.47], [-1.79, 3.87, 37.74], [0.66, 4.57, 37.73], [-2.28, 5.96, 36.29], [0.17, 6.66, 36.28], [-0.57, 4.21, 35.53], [1.87, 4.9, 35.55], [-1.04, 6.31, 34.1], [-2.54, 1.43, 34.09], [-1.77, 3.88, 33.34], [0.64, 4.53, 33.33], [-2.27, 6.01, 31.89], [0.16, 6.56, 31.9], [-0.63, 4.27, 31.05], [1.85, 4.85, 31.05], [-0.08, 2.13, 42.77], [-9.35, 8.38, 42.78], [3.11, 5.26, 42.19], [-10.09, 5.96, 42.28], [-1.3, 1.79, 40.65], [1.15, 2.48, 40.63], [-11.31, 5.61, 39.95], [-8.88, 6.3, 39.95], [-0.07, 2.13, 38.47], [-9.37, 8.39, 38.47], [3.1, 5.26, 37.74], [-10.1, 5.96, 37.73], [-1.3, 1.79, 36.29], [1.15, 2.48, 36.28], [-11.34, 5.61, 35.54], [-8.88, 6.3, 35.55], [-0.1, 2.11, 34.06], [-9.4, 8.38, 34.07], [3.05, 5.22, 33.38], [-10.11, 5.94, 33.39], [-1.37, 1.73, 31.87], [1.07, 2.46, 31.82], [-11.38, 5.58, 31.27], [-8.91, 6.29, 31.26], [-5.95, 4.91, 42.77], [-3.48, 5.6, 42.78], [-2.76, 8.04, 42.19], [-4.22, 3.17, 42.28], [-7.17, 4.57, 40.65], [-4.72, 5.26, 40.63], [-5.44, 2.83, 39.95], [-3.02, 3.52, 39.95], [-5.94, 4.91, 38.47], [-3.5, 5.61, 38.47], [-2.77, 8.04, 37.74], [-4.23, 3.18, 37.73], [-7.17, 4.57, 36.29], [-4.72, 5.26, 36.28], [-5.45, 2.85, 35.54], [-3.0, 3.52, 35.54], [-5.92, 4.94, 34.06], [-3.48, 5.62, 34.11], [-2.74, 8.06, 33.38], [-4.2, 3.2, 33.35], [-7.12, 4.67, 31.83], [-4.64, 5.37, 31.77], [-5.41, 2.96, 31.26], [-3.0, 3.59, 31.17]], "relaxed_positions_A": [[-5.87, 10.11, 8.36], [-7.82, 5.73, 7.62], [-7.82, 7.0, 9.75], [-5.86, 8.34, 9.89], [-5.86, 9.71, 11.84], [-7.82, 5.6, 11.79], [-7.82, 7.0, 13.77], [-5.87, 8.34, 13.77], [-5.87, 9.68, 15.73], [-7.82, 5.56, 15.73], [-7.82, 7.0, 17.68], [-5.87, 8.34, 17.68], [-5.87, 9.68, 19.64], [-7.82, 5.56, 19.64], [-7.82, 7.0, 21.6], [-5.87, 8.34, 21.6], [-5.87, 9.68, 23.55], [-7.82, 5.56, 23.55], [-7.82, 7.01, 25.5], [-5.88, 8.37, 25.55], [-5.86, 9.72, 27.52], [-7.81, 5.58, 27.47], [-7.8, 7.16, 29.29], [-5.72, 8.42, 29.55], [-5.87, 4.55, 8.36], [-3.91, 5.73, 7.62], [-3.91, 7.0, 9.75], [-5.86, 2.78, 9.89], [-5.86, 4.15, 11.84], [-3.91, 5.6, 11.79], [-3.91, 7.0, 13.77], [-1.96, 8.34, 13.77], [-5.87, 4.12, 15.73], [-3.91, 5.56, 15.73], [-3.91, 7.0, 17.68], [-1.96, 8.34, 17.68], [-5.87, 4.12, 19.64], [-3.91, 5.56, 19.64], [-3.91, 7.0, 21.6], [-1.96, 8.34, 21.6], [-5.87, 4.12, 23.55], [-3.91, 5.56, 23.55], [-3.97, 6.98, 25.52], [-2.01, 8.28, 25.44], [-6.0, 3.94, 27.43], [-4.03, 5.35, 27.35], [-4.02, 6.32, 29.51], [-2.17, 7.95, 29.18], [1.96, 4.55, 8.36], [0.0, 0.17, 7.62], [0.01, 1.43, 9.75], [-9.78, 8.34, 9.89], [1.96, 4.15, 11.84], [0.0, 0.04, 11.79], [0.0, 1.44, 13.77], [1.96, 2.78, 13.77], [1.96, 4.12, 15.73], [0.0, 0.0, 15.73], [0.0, 1.44, 17.68], [1.96, 2.78, 17.68], [1.96, 4.12, 19.64], [0.0, 0.0, 19.64], [0.0, 1.44, 21.6], [1.96, 2.78, 21.6], [1.96, 4.12, 23.55], [0.0, 0.0, 23.55], [0.04, 1.44, 25.52], [1.98, 2.81, 25.53], [1.98, 4.24, 27.43], [-11.68, 5.63, 27.53], [0.07, 1.58, 29.48], [2.01, 3.04, 29.51], [-1.96, 4.55, 8.36], [0.0, 5.73, 7.62], [0.01, 7.0, 9.75], [-1.95, 2.78, 9.89], [-1.95, 4.15, 11.84], [0.0, 5.6, 11.79], [0.0, 7.0, 13.77], [-1.96, 2.78, 13.77], [-1.96, 4.12, 15.73], [0.0, 5.56, 15.73], [0.0, 7.0, 17.68], [-1.96, 2.78, 17.68], [-1.96, 4.12, 19.64], [0.0, 5.56, 19.64], [0.0, 7.0, 21.6], [-1.96, 2.78, 21.6], [-1.96, 4.12, 23.55], [0.0, 5.56, 23.55], [0.01, 7.02, 25.5], [-1.93, 2.77, 25.46], [-1.92, 4.17, 27.35], [0.01, 5.63, 27.48], [0.06, 6.97, 29.56], [-1.88, 2.91, 29.29], [-6.92, 9.08, 42.84], [-8.37, 4.21, 42.84], [-7.65, 6.64, 42.26], [-5.2, 7.34, 42.35], [-8.14, 8.73, 40.71], [-5.7, 9.43, 40.7], [-6.42, 7.0, 40.02], [-3.99, 7.69, 40.02], [-6.92, 9.08, 38.54], [-8.39, 4.22, 38.54], [-7.65, 6.65, 37.81], [-5.21, 7.34, 37.8], [-8.14, 8.73, 36.36], [-5.7, 9.43, 36.35], [-6.41, 7.0, 35.61], [-3.97, 7.72, 35.59], [-6.88, 9.08, 34.13], [-8.38, 4.23, 34.08], [-7.64, 6.71, 33.47], [-5.16, 7.36, 33.4], [-8.18, 8.78, 31.96], [-5.73, 9.47, 31.7], [-6.45, 6.98, 31.29], [-3.91, 7.93, 31.21], [-1.05, 6.3, 42.84], [-2.5, 1.42, 42.84], [-1.78, 3.86, 42.26], [0.67, 4.56, 42.35], [-2.27, 5.95, 40.71], [0.17, 6.64, 40.7], [-0.55, 4.22, 40.02], [1.88, 4.91, 40.02], [-1.05, 6.3, 38.54], [-2.52, 1.44, 38.54], [-1.79, 3.87, 37.81], [0.66, 4.56, 37.8], [-2.28, 5.95, 36.36], [0.17, 6.65, 36.35], [-0.57, 4.19, 35.57], [1.86, 4.91, 35.59], [-1.03, 6.31, 34.16], [-2.56, 1.44, 34.14], [-1.78, 3.87, 33.39], [0.64, 4.54, 33.35], [-2.28, 6.0, 31.98], [0.14, 6.57, 31.91], [-0.64, 4.27, 31.09], [1.86, 4.82, 31.06], [-0.08, 2.13, 42.84], [-9.35, 8.38, 42.84], [3.11, 5.25, 42.26], [-10.09, 5.95, 42.35], [-1.3, 1.78, 40.71], [1.15, 2.47, 40.7], [-11.31, 5.61, 40.02], [-8.88, 6.3, 40.02], [-0.07, 2.13, 38.54], [-9.37, 8.39, 38.54], [3.1, 5.26, 37.81], [-10.1, 5.95, 37.8], [-1.3, 1.78, 36.36], [1.15, 2.48, 36.35], [-11.34, 5.59, 35.58], [-8.88, 6.3, 35.58], [-0.09, 2.09, 34.12], [-9.41, 8.38, 34.13], [3.04, 5.23, 33.43], [-10.11, 5.92, 33.41], [-1.37, 1.71, 31.92], [1.07, 2.46, 31.85], [-11.39, 5.6, 31.3], [-8.9, 6.29, 31.3], [-5.94, 4.91, 42.84], [-3.48, 5.6, 42.84], [-2.76, 8.03, 42.26], [-4.22, 3.17, 42.35], [-7.16, 4.56, 40.71], [-4.72, 5.25, 40.7], [-5.44, 2.83, 40.02], [-3.01, 3.52, 40.02], [-5.94, 4.91, 38.54], [-3.5, 5.61, 38.54], [-2.76, 8.04, 37.81], [-4.23, 3.17, 37.8], [-7.17, 4.56, 36.36], [-4.72, 5.26, 36.35], [-5.44, 2.84, 35.57], [-3.0, 3.52, 35.58], [-5.91, 4.95, 34.12], [-3.49, 5.62, 34.17], [-2.73, 8.07, 33.41], [-4.21, 3.22, 33.35], [-7.1, 4.67, 31.91], [-4.64, 5.36, 31.78], [-5.4, 2.96, 31.23], [-2.99, 3.6, 31.17]], "largest_force_eV_per_A": 0.026}, "run_times": ["structure search with the learned potential PET-MAD and D3 (192 atoms): 444 s on 16 vCPUs (AMD EPYC).", "r²SCAN+rVV10 potentials and edges of a bulk crystal in our DFT code (4 atoms): 7 s on 16 vCPUs (Intel Xeon).", "HSE06 band edges of a bulk crystal in our DFT code (4 atoms): 6 s on 16 vCPUs (AMD EPYC).", "r²SCAN+rVV10 relaxation of a slab in our DFT code, 7 runs (96 to 192 atoms): 77 to 1,547 s each on 16 vCPUs (AMD EPYC, Intel Xeon).", "r²SCAN+rVV10 single point of a slab in our DFT code, 3 runs (192 atoms): 465 to 506 s each on 60 vCPUs (AMD EPYC, Intel Xeon).", "r²SCAN+rVV10 single point of a slab in our DFT code, 4 runs (96 atoms): 166 to 273 s each on 16 vCPUs (AMD EPYC, Intel Xeon)."]}